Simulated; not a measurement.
{"what": "One Ar atom of 25 eV hits bare Si(100), with buckled dimers (p(2×2)), after adding 10.2 Cl per nm², along the normal, as an ion from a plasma would", "aimed_at": "a point 0.1 Å from the highest Si atom", "series": "Other records change one of the energy, the projectile, the angle, the aim and the surface.", "method": "Born–Oppenheimer dynamics on r²SCAN forces from plane-wave PAW DFT in VASP, at a cutoff of 400 eV, with the PAW files Si_GW, H_GW, Cl_h and Ar_GW, the Γ point, Gaussian smearing of 0.08 eV and no dipole correction. Our script moved the atoms by velocity Verlet, with a varying time step. The slab was relaxed in r²SCAN, to forces of 0.03 eV/Å, and starts at rest, with no thermal or zero-point motion. The Ar arrives as a neutral atom with 25 eV far from the surface, and stands for an ion that has been neutralised on its way in. The atoms at the slab's back are on weak springs, with friction and a mass of at least 16 daltons, so that they take up the shock as a deep solid would. Atoms over 6.1 Å to the side of the first contact have a weaker friction, which takes up what would have spread sideways, unless the projectile has touched them or they're off their sites. Spin-polarised states are tried as atoms come loose. They're also tried every 70 steps while a bond is broken. If a trial's state is lower, and the atom or group that gains the moment is loose, that gets the difference back as motion, having been pulled back by too high a state. Otherwise the difference is lost. Whatever comes clear of the slab is taken out of the cell, and its energy is corrected for the rest of its way by calculating it and the slab apart. The run ends 60 fs after the last atom had 1 eV or was on its way out, or at a limit of time or steps. It goes on for up to 510 fs after the hardest collision while a halogen, or a projectile heavier than He, is driven in and most of the energy is potential, since it may then rebound. If a bond has changed, an atom other than H is over 2 Å from its place, or the slab has gained or lost an atom, it's then relaxed with its back held, which is a sudden quench.", "surface": "The slab was cut from the bulk crystal, with 7 atomic layers and an H-capped back. The lowest 2 layers and their H are held. The p(2×2) buckling stands in for the real face's closely related c(4×2). The modified layer is the lowest of 11,095 structures that a search on learned potentials tried, of which r²SCAN+rVV10 in our DFT code relaxed and ranked the best. It needn't be the form that a plasma leaves. For this impact it was repeated sideways, to 2 times the area and thickened by 2.7 Å of its crystal. The cell is Si₁₄₄Cl₂₄H₃₂, over 236 Å², and 15.7 Å thick. Here only 64 atoms count as its back, and the rest are free. Before the impact, as judged by distance, 24 of the cell's 24 Cl atoms are already bonded to the host (as 14 SiCl, 2 SiCl₂ and 2 SiCl₃).", "known_errors": "This is one trajectory, and no yield or mean. The first collision changes smoothly with the aim and the energy, but what leaves and what damage stays can change wholly with a shift of a few tenths of an Å, as a real surface's vibrations would bring. The surface is undamaged, where one under a plasma is soon disordered. The electrons stay in their ground state, so an ion's neutralisation energy and any heating of the electrons are left out. Along the part of its path that lies no more than 1 Å outside the slab, Lindhard and Scharff's formula puts the projectile's loss to them at 0.2 eV (under 1% of its energy), which is only a rough guide for so slow an atom. The usual cells' sizes and frictions were tested with the learned potential NEP89 and a ZBL repulsion, on 780 impacts of Ar at 25 to 75 eV on 13 surfaces, against cells of about 800 to 1,500 atoms, which for the amorphous ones were wider but no deeper. The projectile's fate was the same in 97%, and the energy that it kept differed by a mean 0.4% of the impact's. Where either cell lost an atom off its top, both lost as many in about 70%. The counts of broken bonds differed by 28% of their mean. This sort of impact hasn't been checked against measurements.", "depths": "Depths count down from the host's top, which is the highest atom of its own elements in the slab at rest, outside any loose molecule, and are negative above that. Bonds are judged by distance.", "first_atoms_near_the_line_of_flight_in_r²SCAN": [{"atom": "Cl", "depth_Å": -1.03, "off_the_line_by_Å": 1.85, "bonded_to": "1 Si", "its_shortest_bond_Å": 2.04, "Bader_charge_e": -0.72}, {"atom": "Si", "depth_Å": 0.0, "off_the_line_by_Å": 0.1, "bonded_to": "1 Si and 3 Cl", "its_shortest_bond_Å": 2.04, "Bader_charge_e": 2.1}, {"atom": "Cl", "depth_Å": -0.64, "off_the_line_by_Å": 1.93, "bonded_to": "1 Si", "its_shortest_bond_Å": 2.04, "Bader_charge_e": -0.73}, {"atom": "Cl", "depth_Å": -0.57, "off_the_line_by_Å": 1.87, "bonded_to": "1 Si", "its_shortest_bond_Å": 2.04, "Bader_charge_e": -0.73}], "outcome_in_r²SCAN": "The Ar is reflected, and keeps 1.42 eV (5.7% of its energy). Knocked off the top: SiCl₂. Once relaxed, atoms of the slab that have moved by over 1 Å: 1 Cl (it began 0.6 Å above the host's top). The furthest move is 1.93 Å. Bonds between its remaining atoms that are broken: none. New ones: 1 Si–Cl (2.05 Å).", "the_trajectory_in_r²SCAN": {"fs": 576, "steps": 208, "the_projectile's_greatest_depth_Å": -1.32, "its_closest_approaches_Å": {"Cl": 2.13, "Si": 1.59}, "what_came_clear": [{"what": "Ar", "through": "the top", "clear_after_fs": 135, "kinetic_energy_far_away_eV": 1.42, "degrees_from_the_normal": 23, "turned_by_degrees": 157, "cost_of_the_rest_of_its_way_when_taken_out_eV": 0.01}, {"what": "SiCl₂", "through": "the top", "clear_after_fs": 516, "from_depths_Å": [0.0, -0.6, -1.0], "kinetic_energy_far_away_eV": 0.84, "degrees_from_the_normal": 5, "cost_of_the_rest_of_its_way_when_taken_out_eV": 0.06, "kinetic_energy_of_spinning_and_vibrating_then_eV": 0.55}], "greatest_kinetic_energy_of_one_of_the_slab's_atoms_eV": {"Si": {"in_the_trajectory": 5.01, "from_a_head-on_collision_of_two_free_atoms": 24.24}, "Cl": {"in_the_trajectory": 3.73, "from_a_head-on_collision_of_two_free_atoms": 24.91}}, "where_the_energy_is_at_the_end_eV": {"the_motion_of_all_that_left": 2.81, "the_motion_of_all_that_stayed": 5.6, "potential_energy": 8.53, "taken_up_by_friction": 8.01, "lost_by_the_total's_error": 0.04}, "some_steps": {"columns": ["fs", "the projectile's depth, Å", "its kinetic energy, eV", "its nearest atom, Å", "the slab's kinetic energy, eV", "the potential energy, eV"], "rows": [[1.2, -4.2, 25.02, "Cl 3.67", 0.0, -0.02], [7.1, -3.55, 24.92, "Cl 3.12", 0.0, 0.1], [13.1, -2.9, 24.0, "Cl 2.64", 0.01, 1.02], [19.2, -2.26, 20.12, "Cl 2.26", 0.19, 4.73], [26.5, -1.63, 9.98, "Si 1.69", 2.32, 12.77], [30.4, -1.42, 3.6, "Si 1.59", 6.21, 15.33], [53.0, -1.53, 1.08, "Si 2.48", 14.1, 9.92], [77.9, -2.11, 1.44, "Si 2.87", 7.61, 16.11], [101.9, -2.69, 1.45, "Si 3.32", 9.47, 14.2], [125.9, -3.27, 1.43, "Si 3.94", 8.9, 14.71], [167.9, null, null, null, 7.64, 15.49], [545.7, null, null, null, 6.8, 8.0]]}}, "the_hardest_collision": {"about": "The step with the greatest force on the projectile, before anything had left. Its potential energy counts from the slab at rest and the projectile far away, and is a single point in each method on r²SCAN's structures. ", "fs": 30.4, "depth_Å": -1.42, "nearest_atom": "Si", "distance_Å": 1.59, "r²SCAN_force_eV_per_Å": 34.4, "the_projectile's_kinetic_energy_eV": 3.6, "potential_energy_eV": {"r²SCAN": 15.33, "r²SCAN+rVV10": 15.19, "PBEsol": 14.39, "RPBE": 15.73}, "the_methods'_spread": "1.34 eV, which is 5% of the impact's energy"}, "afterwards": {"about": "The slab was relaxed in r²SCAN to forces of 0.05 eV/Å, which can leave a few tenths of an eV of strain. The lasting energy is that of this slab, and of each atom or group that was taken out, relaxed and at rest, over the untouched slab's and the free projectile's. The other methods' are single points on r²SCAN's structures. One k-point couples the damage to its periodic images, so each method's value includes +0.02 eV, by which a shifted 2×2 mesh changes r²SCAN's on the same structures.", "lasting_energy_eV (negative is downhill)": {"r²SCAN": 1.65, "r²SCAN+rVV10": 1.93, "PBEsol": 1.55, "RPBE": 1.02}, "methods_on_its_sign": "they agree", "starting_places_with_no_like_atom_within_1_Å": "1 Si and 3 Cl", "the_furthest_moves_of_over_1_Å": ["Cl from 0.68 -1.80 0.64 to 0.14 -0.43 -0.60"]}, "starting_structure": {"about": "36 atoms at and beneath the first contact, relaxed in r²SCAN. All places are in Cartesian Å, with x and y from the aim, and z from the host's top. The line of flight crosses x = y = 0 at z = 0.00.", "cell": [[10.872, 10.872, 0.0], [-10.872, 10.872, 0.0], [0.0, 0.0, 29.7]], "r²SCAN_gap_on_these_k-points_eV": 1.4, "atoms": ["Cl -1.82 0.33 1.03", "Cl 0.68 -1.80 0.64", "Cl 1.19 1.45 0.57", "Si -0.09 -0.03 0.00", "Cl -3.00 -2.37 -0.66", "Cl -2.00 3.22 -1.08", "Cl 3.78 -2.43 -1.07", "Cl -4.61 -5.32 -1.09", "Cl 2.01 4.76 -1.21", "Cl 2.01 -6.12 -1.21", "Cl -4.93 0.73 -1.24", "Cl 5.94 0.73 -1.24", "Cl -0.28 -3.96 -1.95", "Cl -0.28 6.91 -1.95", "Si -0.70 -0.04 -2.31", "Cl 2.37 1.11 -2.42", "Si -2.56 -1.58 -2.52", "Si 1.04 -5.30 -2.82", "Si 1.04 5.57 -2.82", "Si -1.42 2.29 -2.83", "Si -4.78 -4.54 -2.99", "Si 4.25 -2.98 -3.00", "Si -4.27 -0.05 -3.03", "Cl 4.36 3.29 -3.03", "Si -2.94 -3.50 -4.05", "Si -0.29 4.08 -4.06", "Si 2.46 -3.95 -4.17", "Si -3.08 1.56 -4.27", "Si 5.06 -1.20 -4.30", "Si 0.24 -0.55 -4.39", "Si 1.97 1.06 -4.46", "Si 1.16 -2.46 -5.47", "Si 1.08 2.93 -5.58", "Si -1.61 0.29 -5.65", "Si 3.77 0.19 -5.64", "Si -0.29 1.66 -7.01"]}, "run_times": ["r²SCAN relaxation in VASP (200 atoms): 1,520 s on 32 vCPUs (AMD EPYC).", "single points of a free atom or molecule in VASP, in several spin states (r²SCAN), 2 runs (1 to 3 atoms): 32 to 49 s each on 16 vCPUs (AMD EPYC).", "a leg of a r²SCAN trajectory in VASP, 4 runs (201 atoms): 6,673 to 7,386 s each on 32 vCPUs (AMD EPYC, Intel Xeon).", "single points in VASP (r²SCAN, r²SCAN+rVV10, PBEsol, RPBE), 3 runs (197 to 201 atoms): 424 to 760 s each on 32 vCPUs (AMD EPYC, Intel Xeon).", "single points of a free atom or molecule in VASP, in several spin states (r²SCAN, r²SCAN+rVV10, PBEsol, RPBE), 2 runs (1 to 3 atoms): 54 to 63 s each on 16 vCPUs (AMD EPYC).", "r²SCAN relaxation in VASP, after an impact (197 atoms): 1,509 s on 32 vCPUs (Intel Xeon).", "r²SCAN relaxation in VASP, after an impact (3 atoms): 216 s on 4 vCPUs (AMD EPYC).", "single point in VASP (r²SCAN), 2 runs (197 to 200 atoms): 723 to 796 s each on 32 vCPUs (AMD EPYC, Intel Xeon).", "r²SCAN single point in VASP, with Bader's charges by critic2 (200 atoms): 354 s on 32 vCPUs (Intel Xeon)."]}